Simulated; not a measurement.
{"formula": "La6MnSn2S14", "space_group": "P3", "property": "surface energy and band edges", "of": {"face": "(1 0 -1 0)", "terminations": ["half a plane of S, with S at 0.57 Å, La at 1.16 Å, SnS at 1.37 Å, S at 2.16 Å, La at 2.34 Å and S at 3.01 Å beneath it as cut", "half a plane of S, with S at 0.28 Å, S at 0.81 Å, La at 1.41 Å, SnS at 1.63 Å, S at 2.43 Å, La at 2.62 Å and S at 3.24 Å beneath it as cut"]}, "method": {"name": "r²SCAN on a slab", "program": "dft"}, "notes": ["The cut leaves half of one plane on each side, and a face that ends in a whole plane can have very different values.", "The cut breaks 12.0 La–S (2.96 to 3.12 Å) and 0.8 Sn–S (2.41 Å) bonds per nm², for the two new faces together.", "The slab's two sides differ, so its energy and stress are their means, and any pair of numbers is in the order of the terminations.", "The slab is bare and stoichiometric. A learned potential (PET-OMat) chose its cut.", "The values leave out spin–orbit coupling.", "The remaining notes are on the crystal's structure and ground state.", "r²SCAN can choose the wrong magnetic order, or give one to a crystal that really has none."], "caution": "Some of these results are doubtful; see the notes after them.", "values": {"mean_surface_energy_J_per_m2": null, "ionisation_energy_eV": null, "electron_affinity_eV": null}, "structure": {"cell": {"a": 10.364, "c": 6.05}, "sites": [["La", "3d", 0.1338, 0.3559, 0], ["La", "3d", 0.3573, 0.2248, 0.4958], ["Mn", "1a", 0, 0, 0.7218], ["Sn", "1b", "1/3", "2/3", 0.578], ["Sn", "1c", "2/3", "1/3", 0.0703], ["S", "1b", "1/3", "2/3", 0.189], ["S", "1c", "2/3", "1/3", 0.6821], ["S", "3d", 0.0921, 0.2451, 0.4837], ["S", "3d", 0.092, 0.5755, 0.7423], ["S", "3d", 0.2443, 0.15, 0.9537], ["S", "3d", 0.5145, 0.0924, 0.236]], "relaxed_in": "r²SCAN", "starting_structure": "a guess, made by putting other elements into another crystal's structure, and relaxing or resizing it with learned potentials", "slab": {"atoms": 138, "thickness_A": 26.9, "surface_cell": {"a": 10.36, "b": 12.1, "gamma": 90.0}}}, "ground_state": {"method": "r²SCAN", "program": "dft", "energy_above_hull_meV_per_atom": 0, "magnetic_order": "ferromagnetic", "kind_of_order_is_decided_in_this_method": false}, "notes_on_the_results": {"notes": ["As cut, the slab has an electric field inside, from a polar cut or from charge that passes between its sides, and it wasn't relaxed. Another termination of this face needn't have one. Such a field tilts a slab's levels, and makes its energy depend on its thickness. So its figures are unreliable, and none is given as a value.", "The remaining notes are on the crystal's structure and ground state.", "The magnetic order is undecided, since the lowest states are too close to rank with confidence.", "The gap depends on the order: in r²SCAN and on the same k-points, another state, with opposed spins and no net moment, has a gap that is 0.14 eV wider.", "Without a U, the gap in r²SCAN of a compound with moments on an open d shell can be several times too narrow."], "on_the_method": {"known_error": "None applies, since it gives no value."}}, "run_times": {"this_property": ["The learned potential PET-OMat, first guess at the structure, which DFT may not use (23 atoms): 7 s on 4 vCPUs (AMD EPYC).", "The learned potential PET-OMat, screening and relaxations of candidate slabs, 5 runs: from 65 s (at most 96 atoms, 1 face) to 4.1 min (at most 96 atoms, 12 faces) on 16 vCPUs, summing to 11 min.", "r²SCAN single point, 20 runs (spin-polarised): from 23 s (23 atoms, 54 k-points) to 7.2 min (138 atoms, 4 k-points, cell with vacuum) on 16 vCPUs (AMD EPYC), summing to 50 min.", "r²SCAN single point, 4 runs (23 atoms, spin-polarised): from 26 s (16 k-points) to 61 s (24 k-points) on 4 vCPUs (AMD EPYC), summing to 3.1 min.", "r²SCAN single point, 8 runs (spin-polarised): from 4.7 min (46 atoms, 240 k-points) to 33 min (138 atoms, 30 k-points, cell with vacuum) on 32 vCPUs, summing to 1.9 h.", "r²SCAN relaxation in a fixed cell, 6 runs (spin-polarised, cell with vacuum): from 65 s (46 atoms, 6 k-points, 6 steps) to 4.9 min (92 atoms, 2 k-points, 11 steps) on 16 vCPUs (AMD EPYC), summing to 17 min.", "r²SCAN relaxation in a fixed cell (92 atoms, 12 k-points, spin-polarised, cell with vacuum, 6 steps): 7.0 min on 32 vCPUs (AMD EPYC).", "r²SCAN single point with band energies (69 atoms, 8 k-points, bands at 17 k-points, spin-polarised, cell with vacuum): 3.5 min on 16 vCPUs (AMD EPYC).", "r²SCAN single point with band energies (23 atoms, 16 k-points, bands at 1 k-point, spin-polarised): 27 s on 4 vCPUs (AMD EPYC).", "HSE06 single point with band energies (23 atoms, 16 k-points, bands at 2 k-points, spin-polarised): 2.6 min on 16 vCPUs (AMD EPYC).", "HSE06 single point, 2 runs (46 atoms, 4 k-points, spin-polarised, cell with vacuum): 2.3 to 4.9 min each on 16 vCPUs (AMD EPYC).", "r²SCAN relaxation in a fixed cell, unfinished (138 atoms, 12 k-points, spin-polarised, cell with vacuum): 12 h on 32 vCPUs (AMD EPYC).", "Together these used 462 vCPU-hours.", "These runs were for 7 cuts of its faces together."]}}